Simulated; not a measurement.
{"material": "P-4m2 Si₃Ge(112) [diamond structure (110)] on F-43m NbRuSb(110)", "family": "junctions of semiconductors and insulators", "design": {"substrate": "NbRuSb", "film": "Si3Ge", "fit": 1}, "method": "One abrupt interface between two stoichiometric slabs in vacuum, at 0 K, with the film strained to the substrate. Indices are on the axes of each space group's standard setting. Each crystal was relaxed beforehand in r²SCAN+rVV10 in VASP. The learned potential PET-MAD ranked its faces and endings, and with D3 chose the arrangement, and but for magnetic metals and some other magnets set the film's thinning and inner displacements and each slab's far face, which DFT holds as they are. r²SCAN+rVV10 in our DFT code (PAW, 480 eV, dipole correction) relaxed up to 6 Å on each side of the interface, and the same atoms of each slab alone, for up to three pairs of endings. The values are those of the pair with the highest work of separation less the cost of its two cuts, which is the potential's less what the bare slabs gain in DFT. Band edges are those of the unstrained bulk crystals in HSE06, plus any spin–orbit shift, lined up by the atoms' potentials in each slab's middle, and followed to the interface along any field there. The spin–orbit shifts of NbRuSb and Si₃Ge are from r²SCAN in VASP. A bare slab's levels follow its field only until a band edge reaches the Fermi level, but the dipole follows it all the way, as the joined cell's levels do.", "check_against_measurements": {"summary": "The valence offsets were compared with published measurements on 103 pairs, whatever face was measured, and the conduction offsets on 40, many of them derived from measured gaps. They were 0.91 and 0.93 eV off (root mean square). Half of the valence offsets were within 0.38 eV, but 19 missed by over 1 eV, and the worst by 3.9 eV. Sorted afterwards, those with a face that is said to be made neutral by a partly filled plane, or with a warning of a field, did no better than predicting no change, and those with a gap of over 6 eV were about 1.2 eV off. The work and the dipole are unchecked. About a fifth of the library was added after this comparison: most of its magnets, ordered alloys and semimetals, every crystal of over 24 atoms, and those with Pr, Nd or a noble gas.", "properties": {"valence offset": {"bar": "missed, with a mean error in a change of 0.92 eV, against a bar of 0.35 and 1.76 for predicting no change", "least_change_taken_as_resolved": "0.95 eV"}, "conduction offset": {"bar": "missed, with a mean error in a change of 0.70 eV, against a bar of 0.35 and 1.42 for predicting no change", "least_change_taken_as_resolved": "0.95 eV"}}}, "known_limit": "Our DFT code often warns that a k-mesh, which is shifted off Γ, lacks the crystal's symmetry. For 107 bulk crystals with that warning, the HSE06 gaps were within 0.1 eV of VASP's. Its effect on the slabs is untested.", "warnings": ["Si₃Ge is a small ordered cell, which stands for a crystal whose mixed atoms are usually disordered. Its gap and band edges may differ from a random one's by a few tenths of an eV.", "Nothing tests how far the two crystals would react in time, or whether this interface could be grown. Other faces, endings or oxygen contents can give very different values."], "caution": "Some of these results are doubtful; see the notes after them.", "substrate": {"formula": "NbRuSb", "space_group": "F-43m", "lattice_lengths_A": [6.15, 6.15, 6.15], "face": "(110)", "cells_in_the_ending": 1, "outer_planes_before_relaxing": "NbRuSb, NbRuSb at 2.2 Å", "on_the_relaxed_bare_face": "each element's outermost atom lies at a depth of 0.0 Å for Sb, 0.4 Å for Nb and 0.4 Å for Ru", "hse06_gap_eV": 0.99, "r2scan_rvv10_gap_without_spin_orbit_coupling_eV": 0.56, "spin_orbit_coupling_included": true, "bare_ionisation_energy_eV": 4.67, "bare_electron_affinity_eV": 3.67}, "film": {"formula": "Si3Ge", "space_group": "P-4m2", "lattice_lengths_A": [3.868, 3.868, 5.496], "face": "(112)", "cells_in_the_ending": 1, "outer_planes_before_relaxing": "Si₃Ge, Si₃Ge at 2.0 Å", "on_the_relaxed_bare_face": "each element's outermost atom lies at a depth of 0.0 Å for Ge and 0.2 Å for Si", "note": "The lattice lengths are the unstrained crystal's, and the bare levels the strained film's.", "hse06_gap_eV": 0.82, "r2scan_rvv10_gap_without_spin_orbit_coupling_eV": 0.47, "spin_orbit_coupling_included": true, "bare_ionisation_energy_eV": null, "bare_electron_affinity_eV": null}, "fit": "2 cells of Si₃Ge(112) on 3 of NbRuSb(110), with [11-1] along [1-1-2], in 80.2 Å² and 203 atoms; the film is strained by −2.6% and −2.9% in the plane and +1.8% along its normal", "values": {"valence_offset_eV": 0.55, "conduction_offset_eV": 0.38, "work_of_separation_J_per_m2": 2.54, "shortest_distance_across_A": 2.44, "interface_dipole_eV": 1.01, "alignment": "staggered (type II), with the lower conduction edge in NbRuSb and the higher valence edge in Si₃Ge"}, "standard_errors": {}, "definitions": {"valence_offset_eV": "The film's valence edge less the substrate's.", "conduction_offset_eV": "The film's conduction edge less the substrate's.", "work_of_separation_J_per_m2": "The energy to part the interface into two relaxed slabs, with the film still strained.", "shortest_distance_across_A": "The shortest distance between an atom of the substrate and one of the film.", "interface_dipole_eV": "How far joining raises the film's levels against the substrate's, from where a common vacuum level puts them."}, "search": ["the learned potential PET-MAD, with D3's dispersion, relaxed 32 placings, and has a work of separation of 2.56 J/m² for this one", "NbRuSb ends, before relaxing and in one cell of its face, in NbRuSb, NbRuSb at 2.2 Å", "Si₃Ge ends, before relaxing and in one cell of its face, in Si₃Ge, Si₃Ge at 2.0 Å", "Si₃Ge's indices are on its ordered cell's axes, and its (112) is the (110) face of its parent diamond structure", "the far face of Si₃Ge, away from the interface, is capped with hydrogen, which the count of atoms includes"], "other_endings": [], "bonding": "shortest distance across 2.44 Å (Si–Ru, the film's atom first); contacts within 1.17 times their covalent radii and 0.7 Å of both atoms' shortest: Si–Ru 6.2 per nm² at 2.44–2.63 Å, Si–Nb 6.2 per nm² at 2.55–3.13 Å, Ge–Ru 2.5 per nm² at 2.61–2.65 Å, Ge–Nb 2.5 per nm² at 2.69 Å, Si–Sb 1.2 per nm² at 2.70 Å, Ge–Sb 1.2 per nm² at 2.78 Å", "structure": {"cell_A": [[4.349, 6.15, 0.0], [-8.697, 6.15, 0.0], [0.0, 0.0, 60.48]], "symbols": "Nb Ru Sb Nb Ru Sb Nb Ru Sb Nb Ru Sb Nb Ru Sb Nb Ru Sb Nb Ru Sb Nb Ru Sb Nb Ru Sb Nb Ru Sb Nb Ru Sb Nb Ru Sb Nb Ru Sb Nb Ru Sb Nb Ru Sb Nb Ru Sb Nb Ru Sb Nb Ru Sb Nb Ru Sb Nb Ru Sb Nb Ru Sb Nb Ru Sb Nb Ru Sb Nb Ru Sb Nb Ru Sb Nb Ru Sb Nb Ru Sb Nb Ru Sb Nb Ru Sb Nb Ru Sb Nb Ru Sb Nb Ru Sb Nb Ru Sb Si Ge Si Si Si Ge Si Si Si Ge Si Si Si Ge Si Si Si Ge Si Si Si Ge Si Si Si Ge Si Si Si Ge Si Si Si Ge Si Si Si Ge Si Si Si Ge Si Si Si Ge Si Si H H H H Si Ge Si Si Si Ge Si Si Si Ge Si Si Si Ge Si Si Si Ge Si Si Si Ge Si Si Si Ge Si Si Si Ge Si Si Si Ge Si Si Si Ge Si Si Si Ge Si Si Si Ge Si Si H H H H", "substrate_atoms": 99, "positions_from_the_learned_potential_A": [[-0.0, 6.2, 7.13], [-2.17, 7.69, 7.16], [-4.35, 9.34, 6.85], [-2.17, 9.21, 9.1], [-4.35, 4.67, 9.16], [-2.17, 6.14, 9.23], [-4.35, 6.16, 11.36], [-2.18, 7.69, 11.36], [-4.35, 3.08, 11.32], [-2.17, 9.22, 13.51], [-4.35, 10.76, 13.51], [-2.17, 6.15, 13.51], [-4.35, 6.15, 15.69], [-2.17, 7.69, 15.69], [-4.35, 9.22, 15.69], [-2.17, 9.22, 17.86], [-4.35, 10.76, 17.86], [-2.17, 6.15, 17.86], [-4.35, 6.15, 20.03], [-2.17, 7.69, 20.03], [-4.35, 9.22, 20.03], [-2.17, 9.22, 22.21], [-4.35, 10.76, 22.21], [-2.17, 6.15, 22.21], [-4.36, 6.15, 24.37], [-2.17, 7.7, 24.37], [-4.38, 9.21, 24.36], [-2.22, 9.2, 26.48], [-4.36, 10.71, 26.56], [-2.13, 6.12, 26.51], [-4.29, 6.17, 28.68], [-2.14, 7.64, 28.69], [-4.24, 9.27, 28.8], [-4.35, 6.2, 7.13], [-6.52, 7.69, 7.16], [-0.0, 3.19, 6.85], [-6.52, 9.21, 9.1], [-4.35, 10.82, 9.16], [-6.52, 6.14, 9.23], [0.0, 0.01, 11.36], [-6.52, 7.69, 11.36], [-4.35, 9.23, 11.32], [-6.52, 9.22, 13.51], [0.0, 4.61, 13.51], [-6.52, 6.15, 13.51], [0.0, 0.0, 15.69], [-6.52, 7.69, 15.69], [-0.0, 3.07, 15.69], [2.17, 3.07, 17.86], [0.0, 4.61, 17.86], [-6.52, 6.15, 17.86], [0.0, 0.0, 20.03], [-6.52, 7.69, 20.03], [0.0, 3.07, 20.03], [2.17, 3.07, 22.21], [0.0, 4.61, 22.21], [-6.52, 6.15, 22.21], [-4.34, 12.28, 24.38], [-6.54, 7.67, 24.41], [0.01, 3.05, 24.36], [-6.52, 9.19, 26.6], [0.03, 4.57, 26.52], [-6.56, 6.16, 26.61], [4.23, 6.17, 28.82], [-6.51, 7.67, 28.92], [-0.08, 3.12, 28.76], [-0.0, 0.06, 7.13], [-2.17, 1.54, 7.16], [-4.35, 3.19, 6.85], [-2.17, 3.06, 9.1], [0.0, 4.67, 9.16], [2.17, 6.14, 9.23], [0.0, 6.16, 11.36], [-2.18, 1.54, 11.36], [-0.0, 3.08, 11.32], [-2.17, 3.07, 13.51], [-4.35, 4.61, 13.51], [2.17, 6.15, 13.51], [-0.0, 6.15, 15.69], [2.17, 7.69, 15.69], [-4.35, 3.07, 15.69], [-2.17, 3.07, 17.86], [-4.35, 4.61, 17.86], [2.17, 6.15, 17.86], [-0.0, 6.15, 20.03], [2.17, 7.69, 20.03], [0.0, 9.22, 20.03], [-2.17, 3.07, 22.21], [-4.35, 4.61, 22.21], [2.17, 6.15, 22.21], [0.01, 6.14, 24.36], [2.18, 7.68, 24.39], [0.01, 9.21, 24.35], [-2.15, 3.05, 26.52], [-4.35, 4.68, 26.46], [2.19, 6.13, 26.52], [0.09, 6.02, 28.69], [2.07, 7.62, 28.78], [-0.04, 9.21, 28.42], [-0.23, 5.27, 52.45], [-0.25, 2.93, 52.43], [1.95, 6.03, 52.42], [-2.47, 2.19, 52.41], [3.02, 5.28, 50.48], [-1.32, 6.01, 50.47], [-3.49, 2.95, 50.45], [0.8, 2.18, 50.45], [-2.42, 2.21, 48.52], [1.93, 6.02, 48.5], [-0.23, 2.95, 48.49], [-0.28, 5.26, 48.47], [0.85, 2.21, 46.55], [-3.5, 2.94, 46.53], [-1.32, 6.03, 46.52], [2.98, 5.27, 46.51], [-0.25, 5.28, 44.57], [-0.24, 2.94, 44.56], [1.94, 6.02, 44.55], [-2.46, 2.18, 44.53], [3.01, 5.27, 42.6], [-1.33, 6.0, 42.59], [-3.5, 2.94, 42.57], [0.8, 2.18, 42.56], [-2.43, 2.19, 40.62], [1.92, 6.0, 40.61], [-0.24, 2.93, 40.6], [-0.3, 5.25, 40.59], [0.82, 2.18, 38.65], [-3.52, 2.91, 38.64], [-1.34, 6.0, 38.63], [2.96, 5.24, 38.61], [-0.27, 5.25, 36.68], [-0.26, 2.91, 36.66], [1.92, 5.99, 36.65], [-2.48, 2.16, 36.64], [2.98, 5.22, 34.69], [-1.32, 5.96, 34.65], [-3.54, 2.94, 34.72], [0.81, 2.16, 34.68], [-2.3, 2.07, 32.96], [1.86, 5.92, 32.71], [-0.12, 2.76, 32.64], [-0.36, 5.12, 32.61], [-7.84, 7.28, 31.06], [-3.34, 2.53, 30.94], [-1.58, 5.85, 30.68], [2.3, 5.43, 30.41], [-0.99, 5.81, 53.62], [0.51, 2.36, 53.63], [2.71, 5.53, 53.61], [-3.22, 2.71, 53.59], [-4.57, 8.35, 52.45], [-4.6, 6.01, 52.43], [-2.4, 9.1, 52.42], [-6.82, 5.26, 52.41], [-1.33, 8.36, 50.48], [-5.67, 9.08, 50.47], [-7.84, 6.02, 50.45], [-3.55, 5.26, 50.45], [-6.76, 5.29, 48.52], [-2.41, 9.09, 48.5], [-4.58, 6.02, 48.49], [-4.63, 8.33, 48.47], [-3.5, 5.29, 46.55], [-7.84, 6.02, 46.53], [-5.66, 9.1, 46.52], [-1.37, 8.34, 46.51], [-4.6, 8.35, 44.57], [-4.59, 6.01, 44.56], [-2.41, 9.1, 44.55], [-6.81, 5.26, 44.53], [-1.34, 8.35, 42.6], [-5.68, 9.08, 42.59], [-7.85, 6.02, 42.57], [-3.55, 5.25, 42.56], [-6.78, 5.27, 40.62], [-2.42, 9.07, 40.61], [-4.59, 6.01, 40.6], [-4.65, 8.32, 40.59], [-3.52, 5.26, 38.65], [-7.86, 5.99, 38.64], [-5.68, 9.08, 38.63], [-1.39, 8.31, 38.61], [-4.62, 8.33, 36.68], [-4.61, 5.98, 36.66], [-2.43, 9.07, 36.65], [-6.83, 5.23, 36.64], [-1.4, 8.36, 34.66], [-5.66, 9.03, 34.68], [-7.89, 6.01, 34.69], [-3.55, 5.25, 34.7], [-6.79, 5.52, 32.65], [-2.49, 9.25, 32.69], [-4.56, 6.05, 32.77], [-4.68, 8.39, 32.6], [-3.72, 4.94, 30.89], [-6.54, 5.32, 30.06], [-6.05, 9.17, 30.79], [-1.36, 8.17, 30.91], [-5.33, 8.88, 53.62], [-3.84, 5.43, 53.63], [-1.64, 8.6, 53.61], [-7.57, 5.78, 53.59]], "relaxed_positions_A": [[0.0, 6.2, 7.13], [-2.17, 7.69, 7.16], [-4.35, 9.34, 6.85], [-2.17, 9.21, 9.1], [-4.35, 4.67, 9.16], [-2.17, 6.14, 9.23], [-4.35, 6.16, 11.36], [-2.18, 7.69, 11.36], [-4.35, 3.08, 11.32], [-2.17, 9.22, 13.51], [-4.35, 10.76, 13.51], [-2.17, 6.15, 13.51], [-4.35, 6.15, 15.69], [-2.17, 7.69, 15.69], [-4.35, 9.22, 15.69], [-2.17, 9.22, 17.86], [-4.35, 10.76, 17.86], [-2.17, 6.15, 17.86], [-4.35, 6.15, 20.03], [-2.17, 7.69, 20.03], [-4.35, 9.22, 20.03], [-2.17, 9.22, 22.21], [-4.35, 10.76, 22.21], [-2.17, 6.15, 22.21], [-4.36, 6.15, 24.37], [-2.19, 7.69, 24.38], [-4.37, 9.22, 24.39], [-2.2, 9.18, 26.51], [-4.35, 10.74, 26.59], [-2.17, 6.12, 26.53], [-4.3, 6.1, 28.77], [-2.14, 7.58, 28.75], [-4.24, 9.2, 28.74], [-4.35, 6.2, 7.13], [-6.52, 7.69, 7.16], [-0.0, 3.19, 6.85], [-6.52, 9.21, 9.1], [-4.35, 10.82, 9.16], [-6.52, 6.14, 9.23], [0.0, 0.01, 11.36], [-6.52, 7.69, 11.36], [-4.35, 9.23, 11.32], [-6.52, 9.22, 13.51], [0.0, 4.61, 13.51], [-6.52, 6.15, 13.51], [0.0, 0.0, 15.69], [-6.52, 7.69, 15.69], [0.0, 3.07, 15.69], [2.17, 3.07, 17.86], [0.0, 4.61, 17.86], [-6.52, 6.15, 17.86], [0.0, 0.0, 20.03], [-6.52, 7.69, 20.03], [0.0, 3.07, 20.03], [2.17, 3.07, 22.21], [0.0, 4.61, 22.21], [-6.52, 6.15, 22.21], [-4.34, 12.28, 24.41], [-6.54, 7.68, 24.42], [0.0, 3.05, 24.36], [-6.55, 9.21, 26.62], [-0.0, 4.58, 26.5], [-6.52, 6.18, 26.62], [4.28, 6.19, 28.78], [-6.57, 7.74, 28.92], [-0.18, 3.11, 28.76], [0.0, 0.06, 7.13], [-2.17, 1.54, 7.16], [-4.35, 3.19, 6.85], [-2.17, 3.06, 9.1], [0.0, 4.67, 9.16], [2.17, 6.14, 9.23], [0.0, 6.16, 11.36], [-2.18, 1.54, 11.36], [0.0, 3.08, 11.32], [-2.17, 3.07, 13.51], [-4.35, 4.61, 13.51], [2.17, 6.15, 13.51], [0.0, 6.15, 15.69], [2.17, 7.69, 15.69], [-4.35, 3.07, 15.69], [-2.17, 3.07, 17.86], [-4.35, 4.61, 17.86], [2.17, 6.15, 17.86], [0.0, 6.15, 20.03], [2.17, 7.69, 20.03], [0.0, 9.22, 20.03], [-2.17, 3.07, 22.21], [-4.35, 4.61, 22.21], [2.17, 6.15, 22.21], [0.0, 6.13, 24.37], [2.18, 7.67, 24.4], [0.0, 9.2, 24.34], [-2.18, 3.03, 26.53], [-4.36, 4.64, 26.43], [2.17, 6.13, 26.55], [0.03, 5.98, 28.7], [1.97, 7.53, 28.87], [-0.06, 9.26, 28.5], [-0.21, 5.35, 52.49], [-0.24, 3.01, 52.48], [1.97, 6.11, 52.46], [-2.46, 2.27, 52.46], [3.03, 5.36, 50.53], [-1.3, 6.09, 50.52], [-3.48, 3.03, 50.5], [0.81, 2.27, 50.49], [-2.4, 2.29, 48.56], [1.95, 6.1, 48.55], [-0.21, 3.03, 48.53], [-0.27, 5.34, 48.52], [0.86, 2.29, 46.59], [-3.48, 3.02, 46.58], [-1.3, 6.11, 46.57], [2.99, 5.35, 46.55], [-0.23, 5.36, 44.62], [-0.23, 3.02, 44.6], [1.96, 6.1, 44.59], [-2.45, 2.27, 44.58], [3.02, 5.35, 42.64], [-1.32, 6.08, 42.63], [-3.49, 3.02, 42.62], [0.81, 2.26, 42.61], [-2.42, 2.27, 40.67], [1.94, 6.08, 40.66], [-0.23, 3.01, 40.65], [-0.28, 5.33, 40.63], [0.84, 2.26, 38.7], [-3.5, 3.0, 38.68], [-1.32, 6.08, 38.67], [2.97, 5.32, 38.66], [-0.25, 5.33, 36.72], [-0.25, 2.99, 36.71], [1.93, 6.07, 36.7], [-2.47, 2.24, 36.68], [3.02, 5.27, 34.77], [-1.29, 6.06, 34.68], [-3.54, 3.05, 34.78], [0.82, 2.28, 34.72], [-2.31, 2.14, 33.05], [1.94, 5.99, 32.81], [-0.14, 2.85, 32.65], [-0.31, 5.26, 32.63], [-7.88, 7.31, 31.08], [-3.35, 2.57, 31.02], [-1.56, 5.9, 30.7], [2.52, 5.61, 30.54], [-0.97, 5.89, 53.66], [0.53, 2.44, 53.68], [2.72, 5.61, 53.65], [-3.21, 2.79, 53.64], [-4.56, 8.43, 52.49], [-4.59, 6.09, 52.48], [-2.38, 9.18, 52.46], [-6.81, 5.34, 52.46], [-1.32, 8.44, 50.53], [-5.65, 9.16, 50.52], [-7.82, 6.1, 50.5], [-3.53, 5.34, 50.49], [-6.75, 5.37, 48.56], [-2.4, 9.17, 48.55], [-4.56, 6.1, 48.53], [-4.62, 8.41, 48.52], [-3.49, 5.37, 46.59], [-7.83, 6.1, 46.58], [-5.65, 9.19, 46.57], [-1.35, 8.42, 46.55], [-4.58, 8.44, 44.62], [-4.57, 6.09, 44.6], [-2.39, 9.18, 44.59], [-6.8, 5.34, 44.58], [-1.32, 8.43, 42.64], [-5.67, 9.16, 42.63], [-7.83, 6.1, 42.62], [-3.54, 5.33, 42.61], [-6.77, 5.35, 40.67], [-2.41, 9.15, 40.66], [-4.58, 6.09, 40.65], [-4.63, 8.4, 40.63], [-3.51, 5.34, 38.7], [-7.85, 6.07, 38.68], [-5.67, 9.16, 38.67], [-1.37, 8.39, 38.66], [-4.6, 8.41, 36.72], [-4.59, 6.06, 36.71], [-2.41, 9.15, 36.7], [-6.82, 5.31, 36.68], [-1.39, 8.45, 34.69], [-5.64, 9.08, 34.71], [-7.87, 6.12, 34.72], [-3.53, 5.37, 34.74], [-6.77, 5.61, 32.67], [-2.5, 9.35, 32.72], [-4.52, 6.14, 32.79], [-4.7, 8.49, 32.6], [-3.65, 4.95, 30.98], [-6.55, 5.4, 30.08], [-6.06, 9.3, 30.73], [-1.34, 8.24, 30.98], [-5.32, 8.97, 53.66], [-3.82, 5.51, 53.68], [-1.63, 8.68, 53.65], [-7.56, 5.86, 53.64]], "largest_force_eV_per_A": 0.079}, "notes_on_the_results": {"warnings": ["The slab of NbRuSb carries a field, by which its levels are put 0.16 eV lower at the interface than in its middle. The values are less sure for that.", "Alone, the slab of NbRuSb has states deep in its gap, as a face that isn't fully reconstructed does. Its bare levels, the dipole and the work may therefore be far from a real surface's, and so may the line-up where the crystals hardly bond.", "Alone, the slab of Si₃Ge has states deep in its gap, as a face that isn't fully reconstructed does. Its bare levels, the dipole and the work may therefore be far from a real surface's, and so may the line-up where the crystals hardly bond.", "The joined cell has rearranged, moving an atom of Ge in Si₃Ge by 1.6 Å, and another search could end elsewhere."], "why_null": "Values of bare_ionisation_energy_eV and bare_electron_affinity_eV that aren't known to be sound are left out."}, "run_times": ["structure search with the learned potential PET-MAD and D3 (203 atoms): 366 s on 16 vCPUs (AMD EPYC).", "r²SCAN+rVV10 potentials and edges of a bulk crystal in our DFT code, 2 runs (3 to 4 atoms): 4 to 7 s each on 16 vCPUs (AMD EPYC, Intel Xeon).", "HSE06 band edges of a bulk crystal in our DFT code, 2 runs (3 to 4 atoms): 7 to 9 s each on 16 vCPUs (AMD EPYC).", "r²SCAN+rVV10 relaxation of a slab in our DFT code, 3 runs (99 to 203 atoms): 82 to 1,250 s each on 16 vCPUs (AMD EPYC, Intel Xeon).", "r²SCAN+rVV10 single point of a slab in our DFT code, 3 runs (99 to 203 atoms): 48 to 367 s each on 16 vCPUs (AMD EPYC, Intel Xeon).", "HSE06 band edges of NbRuSb, at listed points and over the zone, in our DFT code (3 atoms): 15 s on 16 vCPUs (AMD EPYC).", "HSE06 band edges of Si₃Ge, at listed points and over the zone, in our DFT code (4 atoms): 11 s on 16 vCPUs (AMD EPYC)."]}